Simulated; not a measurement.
{"what": "Exchange of hydroxide, oxide or water for Cl⁻, and a proton, to give Ge(IV) with 3 × chloride, at a net charge of −2", "ligand": {"name": "chloride", "as_a_neutral_molecule": "HCl", "SMILES_without_its_movable_protons,_and_with_its_donors_numbered": "[Cl-:1]"}, "about": "An equilibrium in water at 25 °C and infinite dilution, of the sort that decides what wet etches, cleans and polishes dissolve and keep in solution. A complex here has one central atom, and is given in its lowest form found, with whatever number of bound waters that has. Ions and ligands are crossed to fill series, so many of these species would really precipitate, polymerise or react further, or form too slowly to be seen, and none of that is considered.", "series": ["Exchange of hydroxide, oxide or water for Cl⁻, and a proton, to give M(IV) with 3 × chloride, at a net charge of −2", "Exchange of hydroxide, oxide or water for L, with a charge of −1, and a proton, to give Ge(IV) with 3 × L, at a net charge of −2", "Exchange of hydroxide, oxide or water for Cl⁻, and a proton, to give Ge(IV) with n × chloride, at a net charge of −2", "Exchange of hydroxide, oxide or water for Cl⁻, and a proton, to give Ge(IV) with 3 × chloride, at a net charge of q"], "method": "The learned potential OrbMol-v2, with a cheap continuum and corrections from DFT, searched the number of bound waters, the donors, the protons' places, the shape and the conformation. The lowest forms were then relaxed in B3LYP-D4 by PySCF, in C-PCM water with SMD's radii, with def2-SVP on H to F, def2-TZVP on heavier atoms (less the main groups' f functions), and diffuse functions on N, chalcogens and halogens.", "no_result": "No stable form of Ge(IV) with 2 × chloride, at a net charge of −2, was found. As DFT relaxed it: in 6 attempts, a ligand came off the centre. That doesn't show that there is none.", "run_times": ["a search by a learned potential (OrbMol-v2, with a cheap continuum), with single points by B3LYP-D4 in C-PCM water in PySCF, 3 runs (3 to 11 atoms): 18 to 80 s each on 8 vCPUs (AMD EPYC, Intel Xeon).", "relaxation of the likeliest forms by B3LYP-D4 in C-PCM water, in PySCF, 2 runs (10 to 11 atoms): 158 to 259 s each on 8 vCPUs (AMD EPYC).", "a search by a learned potential (OrbMol-v2, with a cheap continuum), with single points and forces by B3LYP-D4 in C-PCM water in PySCF, 2 runs (11 to 13 atoms): 113 to 139 s each on 8 vCPUs (AMD EPYC, Intel Xeon).", "relaxation of the likeliest forms by B3LYP-D4 in C-PCM water, in PySCF (3 atoms): 17 s on 4 vCPUs (AMD EPYC).", "vibrations by B3LYP-D4 in C-PCM water, in PySCF (3 atoms): 5 s on 4 vCPUs (AMD EPYC).", "def2-TZVPD single points in PySCF, in four functionals in SMD water, and in ωB97M-V also in C-PCM and a vacuum, 5 runs (1 to 10 atoms): 9 to 301 s each on 4 vCPUs (AMD EPYC, Intel Xeon).", "single point by B3LYP-D4 in C-PCM water, in PySCF (1 atoms): 11 s on 4 vCPUs (AMD EPYC).", "a search of outer waters by a learned potential (OrbMol-v2, with a cheap continuum), 4 runs (37 to 46 atoms): 419 to 856 s each on 32 vCPUs (AMD EPYC).", "relaxation with outer waters by B3LYP-D4 in C-PCM water, in PySCF, 4 runs (37 to 46 atoms): 310 to 744 s each on 16 vCPUs (AMD EPYC, Intel Xeon).", "vibrations with outer waters by B3LYP-D4 in C-PCM water, in PySCF, 5 runs (37 to 46 atoms): 642 to 1,932 s each on 32 vCPUs (AMD EPYC).", "def2-TZVPD single points in PySCF, in three functionals in SMD water, 3 runs (37 atoms): 535 to 639 s each on 8 vCPUs (AMD EPYC, Intel Xeon).", "vibrations by B3LYP-D4 in C-PCM water, in PySCF (10 atoms): 133 s on 16 vCPUs (Intel Xeon).", "def2-TZVPD single points in PySCF, in three functionals in SMD water (46 atoms): 1,126 s on 16 vCPUs (Intel Xeon)."]}